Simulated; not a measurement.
{"material": "P2/c MgWO₄(110) on Pnma Sr₃SiO(100)", "family": "junctions of semiconductors and insulators", "design": {"substrate": "Sr3SiO", "film": "MgWO4", "fit": 1}, "method": "One abrupt interface between two stoichiometric slabs in vacuum, at 0 K, with the film strained to the substrate. Indices are on the axes of each space group's standard setting. Each crystal was relaxed beforehand in r²SCAN+rVV10 in VASP. The learned potential PET-MAD ranked its faces and endings, and with D3 chose the arrangement, and but for magnetic metals and some other magnets set the film's thinning and inner displacements and each slab's far face, which DFT holds as they are. r²SCAN+rVV10 in our DFT code (PAW, 480 eV, dipole correction) relaxed up to 6 Å on each side of the interface, and the same atoms of each slab alone, for up to three pairs of endings. The values are those of the pair with the highest work of separation less the cost of its two cuts, which is the potential's less what the bare slabs gain in DFT. Band edges are those of the unstrained bulk crystals in HSE06, plus any spin–orbit shift from r²SCAN in VASP, lined up by the atoms' potentials in each slab's middle, and followed to the interface along any field there.", "check_against_measurements": {"summary": "The valence offsets were compared with published measurements on 103 pairs, whatever face was measured, and the conduction offsets on 40, many of them derived from measured gaps. They were 0.91 and 0.93 eV off (root mean square). Half of the valence offsets were within 0.38 eV, but 19 missed by over 1 eV, and the worst by 3.9 eV. Sorted afterwards, those with a face that is said to be made neutral by a partly filled plane, or with a warning of a field, did no better than predicting no change, and those with a gap of over 6 eV were about 1.2 eV off. The work and the dipole are unchecked. About a fifth of the library was added after this comparison: most of its magnets, ordered alloys and semimetals, every crystal of over 24 atoms, and those with Pr, Nd or a noble gas.", "properties": {"valence offset": {"bar": "missed, with a mean error in a change of 0.92 eV, against a bar of 0.35 and 1.76 for predicting no change", "least_change_taken_as_resolved": "0.95 eV"}, "conduction offset": {"bar": "missed, with a mean error in a change of 0.70 eV, against a bar of 0.35 and 1.42 for predicting no change", "least_change_taken_as_resolved": "0.95 eV"}}}, "warnings": ["Nothing tests how far the two crystals would react in time, or whether this interface could be grown. Other faces, endings or oxygen contents can give very different values."], "caution": "Some of these results are doubtful; see the notes after them.", "substrate": {"formula": "Sr3SiO", "space_group": "Pnma", "lattice_lengths_A": [7.107, 10.057, 7.12], "face": "(100)", "cells_in_the_ending": 1, "outer_planes_before_relaxing": "Sr₂, Sr₂Si₂O₂ at 1.6 Å", "on_the_relaxed_bare_face": "each element's outermost atom lies at a depth of 0.0 Å for Sr, 1.3 Å for O and 1.5 Å for Si", "hse06_gap_eV": 0.68, "r2scan_rvv10_gap_without_spin_orbit_coupling_eV": 0.47, "spin_orbit_coupling_included": true, "bare_ionisation_energy_eV": 2.04, "bare_electron_affinity_eV": 1.35}, "film": {"formula": "MgWO4", "space_group": "P2/c", "lattice_lengths_A": [4.658, 5.651, 4.908], "face": "(110)", "cells_in_the_ending": 1, "outer_planes_before_relaxing": "MgWO₂, O₂ at 0.8 Å, O₂ at 2.0 Å, MgWO₂ at 2.7 Å", "on_the_relaxed_bare_face": "each element's outermost atom lies at a depth of 0.0 Å for O, 0.7 Å for Mg and 0.8 Å for W", "note": "The lattice lengths are the unstrained crystal's, and the bare levels the strained film's.", "hse06_gap_eV": 4.81, "r2scan_rvv10_gap_without_spin_orbit_coupling_eV": 3.78, "spin_orbit_coupling_included": true, "bare_ionisation_energy_eV": 8.36, "bare_electron_affinity_eV": 3.55}, "fit": "2 cells of MgWO₄(110) on 1 of Sr₃SiO(100), with [1-10] along [001], in 71.6 Å² and 214 atoms; the film is strained by +2.5% and −2.8% in the plane and +0.7% along its normal", "values": {"valence_offset_eV": -4.52, "conduction_offset_eV": -0.39, "work_of_separation_J_per_m2": 1.18, "shortest_distance_across_A": 2.43, "interface_dipole_eV": 1.8, "alignment": "staggered (type II), with the lower conduction edge in MgWO₄ and the higher valence edge in Sr₃SiO"}, "standard_errors": {"valence_offset_eV": 0.2, "conduction_offset_eV": 0.2, "interface_dipole_eV": 0.2}, "definitions": {"valence_offset_eV": "The film's valence edge less the substrate's.", "conduction_offset_eV": "The film's conduction edge less the substrate's.", "work_of_separation_J_per_m2": "The energy to part the interface into two relaxed slabs, with the film still strained.", "shortest_distance_across_A": "The shortest distance between an atom of the substrate and one of the film.", "interface_dipole_eV": "How far joining raises the film's levels against the substrate's, from where a common vacuum level puts them.", "standard_errors": "Rough allowances for tied endings, a field in a slab, charge in r²SCAN's bands or a semimetal's gap on the k-mesh. They aren't statistical, and leave out the method's own error."}, "search": ["the learned potential PET-MAD, with D3's dispersion, relaxed 32 placings of 2 pairs of endings, and has a work of separation of 1.42 J/m² for this one", "Sr₃SiO ends, before relaxing and in one cell of its face, in Sr₂, Sr₂Si₂O₂ at 1.6 Å", "MgWO₄ ends, before relaxing and in one cell of its face, in MgWO₂, O₂ at 0.8 Å, O₂ at 2.0 Å, MgWO₂ at 2.7 Å"], "other_endings": ["in the same DFT with MgWO₄ ending in O, O at 1.1 Å, MgWO₂ at 1.8 Å, MgWO₂ at 2.8 Å (the cut goes through a plane of O₂, and leaves it partly filled, with O), which ranks 0.09 J/m² behind: valence offset −4.55 eV, conduction offset −0.42 eV, dipole +3.02 eV and work of separation 1.22 J/m², with a bare ionisation energy of 9.61 eV for MgWO₄ and O–Sr nearest across (its joined cell's furthest atom, of Sr, moved 0.50 Å; less sure, for charge in r²SCAN's own bands)"], "bonding": "shortest distance across 2.43 Å (O–Sr, the film's atom first); contacts within 1.17 times their covalent radii and 0.7 Å of both atoms' shortest: O–Sr 19.6 per nm² at 2.43–2.95 Å, W–Si 2.8 per nm² at 2.53 Å, Mg–Sr 1.4 per nm² at 3.17 Å", "structure": {"cell_A": [[7.12, 0.0, 0.0], [0.0, 10.057, 0.0], [0.0, 0.0, 60.48]], "symbols": "Sr Sr Si Sr O O Sr Si Sr Sr Sr Sr Si Sr O O Sr Si Sr Sr Sr Sr Si Sr O O Sr Si Sr Sr Sr Sr Si Sr O O Sr Si Sr Sr Sr Sr Si Sr O O Sr Si Sr Sr Sr Sr Si Sr O O Sr Si Sr Sr Sr Sr Si Sr O O Sr Si Sr Sr O O Mg W O O O O W Mg O O O O Mg W O O O O W Mg O O O O Mg W O O O O W Mg O O O O Mg W O O O O W Mg O O O O Mg W O O O O W Mg O O O O Mg W O O O O W Mg O O O O Mg W O O O O W Mg O O O O Mg W O O O O W Mg O O O O Mg W O O O O W Mg O O O O Mg W O O O O W Mg O O O O Mg W O O O O W Mg O O O O Mg W O O O O W Mg O O", "substrate_atoms": 70, "positions_from_the_learned_potential_A": [[1.29, 0.06, 7.01], [1.29, 4.97, 7.01], [0.22, 7.54, 8.44], [3.93, 2.52, 8.08], [3.38, 0.05, 8.3], [3.38, 4.97, 8.3], [3.5, 7.54, 8.33], [0.12, 2.51, 8.56], [5.57, 9.89, 9.75], [5.58, 5.19, 9.75], [2.04, 0.25, 10.36], [2.04, 4.78, 10.36], [3.63, 7.54, 11.71], [6.74, 2.51, 11.84], [7.11, 0.01, 11.86], [7.11, 5.01, 11.86], [0.33, 7.54, 11.83], [3.57, 2.52, 12.02], [5.16, 9.77, 13.43], [5.16, 5.32, 13.43], [1.6, 0.29, 13.79], [1.6, 4.74, 13.79], [7.1, 7.54, 15.27], [3.96, 2.51, 15.34], [3.56, 0.0, 15.39], [3.56, 5.03, 15.39], [3.16, 7.54, 15.43], [0.02, 2.51, 15.5], [5.52, 9.77, 16.99], [5.52, 5.32, 16.99], [1.96, 0.29, 17.34], [1.96, 4.74, 17.34], [3.58, 7.54, 18.82], [6.72, 2.51, 18.9], [0.0, 0.0, 18.94], [0.0, 5.03, 18.94], [0.4, 7.54, 18.99], [3.54, 2.51, 19.06], [5.16, 9.77, 20.54], [5.16, 5.32, 20.54], [1.6, 0.29, 20.9], [1.6, 4.74, 20.9], [7.1, 7.54, 22.38], [3.96, 2.51, 22.45], [3.56, 0.0, 22.5], [3.56, 5.03, 22.5], [3.16, 7.54, 22.54], [0.02, 2.51, 22.61], [5.52, 9.77, 24.1], [5.52, 5.32, 24.1], [1.96, 0.29, 24.45], [1.96, 4.74, 24.45], [3.56, 7.55, 25.82], [6.84, 2.51, 26.06], [0.0, 10.04, 26.03], [0.0, 5.04, 26.04], [0.35, 7.54, 26.07], [3.57, 2.52, 25.97], [5.03, 9.92, 27.53], [5.01, 5.19, 27.53], [1.46, 0.07, 28.18], [1.45, 4.93, 28.2], [7.01, 7.5, 29.29], [3.44, 2.54, 29.59], [3.54, 0.01, 29.38], [3.54, 5.06, 29.38], [3.3, 7.57, 29.67], [6.99, 2.46, 29.32], [5.17, 0.05, 31.26], [5.17, 5.07, 31.27], [5.03, 5.6, 53.4], [1.88, 5.06, 53.47], [7.01, 5.37, 52.81], [3.48, 5.06, 52.65], [3.86, 3.4, 52.24], [0.52, 2.09, 52.18], [3.19, 5.94, 51.12], [6.67, 4.35, 51.08], [0.42, 2.75, 50.56], [3.94, 2.68, 50.39], [2.04, 3.48, 50.25], [5.73, 1.82, 50.2], [0.8, 6.18, 49.49], [4.51, 4.48, 49.4], [2.56, 5.21, 49.23], [6.1, 5.27, 49.13], [7.0, 3.7, 48.66], [3.44, 1.95, 48.5], [5.95, 6.0, 47.51], [2.4, 4.28, 47.39], [3.32, 2.71, 46.9], [6.84, 2.74, 46.83], [4.92, 3.48, 46.64], [1.48, 1.78, 46.6], [3.66, 6.18, 45.81], [0.22, 4.47, 45.78], [5.41, 5.21, 45.59], [1.82, 5.24, 45.52], [2.73, 3.68, 45.03], [6.31, 1.96, 44.9], [1.71, 5.98, 43.89], [5.28, 4.26, 43.77], [6.2, 2.69, 43.28], [2.6, 2.72, 43.21], [0.68, 3.46, 43.02], [4.36, 1.76, 42.98], [6.54, 6.16, 42.19], [3.1, 4.45, 42.16], [1.17, 5.19, 41.97], [4.7, 5.22, 41.9], [5.61, 3.65, 41.41], [2.07, 1.93, 41.28], [4.59, 5.95, 40.27], [1.04, 4.24, 40.15], [1.96, 2.67, 39.66], [5.48, 2.7, 39.59], [3.56, 3.44, 39.4], [0.12, 1.74, 39.36], [2.3, 6.14, 38.57], [5.98, 4.43, 38.54], [4.05, 5.17, 38.35], [0.46, 5.2, 38.28], [1.37, 3.63, 37.79], [4.95, 1.91, 37.66], [0.35, 5.89, 36.61], [3.91, 4.17, 36.53], [4.9, 2.56, 36.0], [1.25, 2.63, 36.15], [6.49, 3.31, 35.74], [2.93, 1.65, 35.67], [5.19, 6.01, 35.01], [1.67, 4.24, 34.87], [6.9, 4.96, 34.49], [3.28, 5.04, 34.81], [4.28, 3.48, 34.27], [0.13, 1.23, 32.89], [3.33, 5.58, 33.1], [6.75, 3.94, 32.77], [0.28, 2.61, 31.78], [3.63, 2.45, 32.79], [2.06, 2.92, 31.76], [4.99, 2.48, 31.46], [5.03, 0.58, 53.4], [1.88, 0.04, 53.47], [7.01, 0.34, 52.81], [3.48, 0.03, 52.65], [3.86, 8.42, 52.24], [0.52, 7.12, 52.18], [3.19, 0.91, 51.12], [6.67, 9.38, 51.08], [0.42, 7.78, 50.56], [3.94, 7.71, 50.39], [2.04, 8.5, 50.25], [5.73, 6.85, 50.2], [0.8, 1.15, 49.49], [4.51, 9.51, 49.4], [2.56, 0.18, 49.23], [6.1, 0.24, 49.13], [7.0, 8.73, 48.66], [3.44, 6.97, 48.5], [5.95, 0.97, 47.51], [2.4, 9.31, 47.39], [3.32, 7.74, 46.9], [6.84, 7.77, 46.83], [4.92, 8.51, 46.64], [1.48, 6.81, 46.6], [3.66, 1.15, 45.81], [0.22, 9.5, 45.78], [5.41, 0.18, 45.59], [1.82, 0.22, 45.52], [2.73, 8.7, 45.03], [6.31, 6.98, 44.9], [1.71, 0.95, 43.89], [5.28, 9.29, 43.77], [6.2, 7.72, 43.28], [2.6, 7.75, 43.21], [0.68, 8.49, 43.02], [4.36, 6.79, 42.98], [6.54, 1.13, 42.19], [3.1, 9.48, 42.16], [1.17, 0.16, 41.97], [4.7, 0.19, 41.9], [5.61, 8.68, 41.41], [2.07, 6.96, 41.28], [4.59, 0.93, 40.27], [1.04, 9.27, 40.15], [1.96, 7.7, 39.66], [5.48, 7.73, 39.59], [3.56, 8.47, 39.4], [0.12, 6.76, 39.36], [2.3, 1.11, 38.57], [5.98, 9.46, 38.54], [4.05, 0.14, 38.35], [0.46, 0.17, 38.28], [1.37, 8.66, 37.79], [4.95, 6.94, 37.66], [0.35, 0.86, 36.61], [3.91, 9.2, 36.53], [4.9, 7.59, 36.0], [1.25, 7.66, 36.15], [6.49, 8.34, 35.74], [2.93, 6.68, 35.67], [5.2, 0.99, 35.0], [1.67, 9.27, 34.87], [6.9, 10.0, 34.5], [3.28, 0.01, 34.81], [4.28, 8.51, 34.27], [0.05, 6.26, 32.88], [3.33, 0.55, 33.1], [6.72, 8.98, 32.77], [0.22, 7.64, 31.79], [3.62, 7.49, 32.8], [2.02, 7.92, 31.81], [4.97, 7.52, 31.47]], "relaxed_positions_A": [[1.29, 0.06, 7.01], [1.29, 4.97, 7.01], [0.22, 7.54, 8.44], [3.93, 2.52, 8.08], [3.38, 0.05, 8.3], [3.38, 4.97, 8.3], [3.5, 7.54, 8.33], [0.12, 2.51, 8.56], [5.57, 9.89, 9.75], [5.58, 5.19, 9.75], [2.04, 0.25, 10.36], [2.04, 4.78, 10.36], [3.63, 7.54, 11.71], [6.74, 2.51, 11.84], [7.11, 0.01, 11.86], [7.11, 5.01, 11.86], [0.33, 7.54, 11.83], [3.57, 2.52, 12.02], [5.16, 9.77, 13.43], [5.16, 5.32, 13.43], [1.6, 0.29, 13.79], [1.6, 4.74, 13.79], [7.1, 7.54, 15.27], [3.96, 2.51, 15.34], [3.56, 0.0, 15.39], [3.56, 5.03, 15.39], [3.16, 7.54, 15.43], [0.02, 2.51, 15.5], [5.52, 9.77, 16.99], [5.52, 5.32, 16.99], [1.96, 0.29, 17.34], [1.96, 4.74, 17.34], [3.58, 7.54, 18.82], [6.72, 2.51, 18.9], [0.0, 0.0, 18.94], [0.0, 5.03, 18.94], [0.4, 7.54, 18.99], [3.54, 2.51, 19.06], [5.16, 9.77, 20.54], [5.16, 5.32, 20.54], [1.6, 0.29, 20.9], [1.6, 4.74, 20.9], [7.1, 7.54, 22.38], [3.96, 2.51, 22.45], [3.56, 0.0, 22.5], [3.56, 5.03, 22.5], [3.16, 7.54, 22.54], [0.02, 2.51, 22.61], [5.52, 9.77, 24.1], [5.52, 5.32, 24.1], [1.96, 0.29, 24.45], [1.96, 4.74, 24.45], [3.56, 7.55, 25.86], [6.86, 2.51, 26.05], [0.02, 10.04, 26.03], [0.02, 5.04, 26.04], [0.34, 7.54, 26.03], [3.6, 2.52, 26.01], [5.07, 9.92, 27.54], [5.05, 5.2, 27.53], [1.51, 0.06, 28.15], [1.48, 4.94, 28.18], [7.01, 7.5, 29.31], [3.46, 2.55, 29.56], [3.57, 0.0, 29.36], [3.57, 5.06, 29.36], [3.31, 7.57, 29.65], [6.98, 2.45, 29.33], [5.17, 0.05, 31.23], [5.18, 5.09, 31.23], [5.03, 5.59, 53.45], [1.88, 5.05, 53.52], [7.01, 5.35, 52.87], [3.48, 5.05, 52.7], [3.86, 3.38, 52.3], [0.52, 2.08, 52.23], [3.19, 5.93, 51.17], [6.67, 4.34, 51.14], [0.42, 2.74, 50.61], [3.94, 2.67, 50.44], [2.04, 3.46, 50.3], [5.73, 1.81, 50.26], [0.8, 6.16, 49.55], [4.51, 4.47, 49.45], [2.56, 5.2, 49.28], [6.1, 5.26, 49.18], [7.0, 3.69, 48.71], [3.44, 1.93, 48.55], [5.95, 5.99, 47.57], [2.4, 4.27, 47.44], [3.32, 2.7, 46.95], [6.84, 2.73, 46.88], [4.92, 3.47, 46.69], [1.48, 1.77, 46.65], [3.66, 6.17, 45.87], [0.22, 4.46, 45.83], [5.41, 5.2, 45.64], [1.82, 5.23, 45.57], [2.73, 3.66, 45.08], [6.31, 1.94, 44.95], [1.71, 5.96, 43.95], [5.28, 4.25, 43.82], [6.2, 2.68, 43.33], [2.6, 2.71, 43.26], [0.68, 3.45, 43.07], [4.36, 1.75, 43.03], [6.54, 6.15, 42.25], [3.1, 4.44, 42.21], [1.17, 5.18, 42.02], [4.7, 5.21, 41.95], [5.61, 3.64, 41.46], [2.07, 1.92, 41.33], [4.59, 5.94, 40.33], [1.04, 4.23, 40.2], [1.96, 2.66, 39.71], [5.48, 2.69, 39.64], [3.56, 3.43, 39.45], [0.12, 1.72, 39.41], [2.3, 6.13, 38.63], [5.98, 4.42, 38.59], [4.06, 5.16, 38.4], [0.46, 5.19, 38.33], [1.37, 3.62, 37.84], [4.95, 1.9, 37.71], [0.35, 5.9, 36.7], [3.9, 4.16, 36.58], [4.88, 2.55, 36.04], [1.25, 2.66, 36.15], [6.49, 3.29, 35.74], [2.92, 1.64, 35.73], [5.18, 6.0, 35.04], [1.66, 4.27, 34.91], [6.87, 4.95, 34.47], [3.29, 5.04, 34.82], [4.26, 3.46, 34.3], [0.13, 1.25, 32.94], [3.33, 5.57, 33.11], [6.72, 3.96, 32.75], [0.26, 2.61, 31.81], [3.63, 2.47, 32.78], [2.05, 2.91, 31.76], [5.0, 2.48, 31.48], [5.03, 0.56, 53.45], [1.88, 0.02, 53.52], [7.01, 0.33, 52.87], [3.48, 0.02, 52.7], [3.86, 8.41, 52.3], [0.52, 7.1, 52.23], [3.19, 0.9, 51.17], [6.67, 9.36, 51.14], [0.42, 7.77, 50.61], [3.94, 7.7, 50.44], [2.04, 8.49, 50.3], [5.73, 6.84, 50.26], [0.8, 1.14, 49.55], [4.51, 9.49, 49.45], [2.56, 0.17, 49.28], [6.1, 0.23, 49.18], [7.0, 8.72, 48.71], [3.44, 6.96, 48.55], [5.95, 0.96, 47.57], [2.4, 9.3, 47.44], [3.32, 7.73, 46.95], [6.84, 7.76, 46.88], [4.92, 8.5, 46.69], [1.48, 6.8, 46.65], [3.66, 1.14, 45.87], [0.22, 9.49, 45.83], [5.41, 0.17, 45.64], [1.82, 0.2, 45.57], [2.73, 8.69, 45.08], [6.31, 6.97, 44.95], [1.71, 0.94, 43.95], [5.28, 9.28, 43.82], [6.2, 7.71, 43.33], [2.6, 7.74, 43.26], [0.68, 8.48, 43.07], [4.36, 6.77, 43.03], [6.54, 1.12, 42.25], [3.1, 9.47, 42.21], [1.17, 0.15, 42.02], [4.7, 0.18, 41.95], [5.61, 8.67, 41.46], [2.07, 6.95, 41.33], [4.59, 0.91, 40.33], [1.04, 9.26, 40.2], [1.96, 7.69, 39.71], [5.48, 7.72, 39.64], [3.56, 8.46, 39.45], [0.12, 6.75, 39.41], [2.3, 1.1, 38.63], [5.98, 9.44, 38.59], [4.06, 0.13, 38.4], [0.46, 0.16, 38.33], [1.37, 8.65, 37.84], [4.95, 6.93, 37.71], [0.36, 0.87, 36.69], [3.91, 9.19, 36.58], [4.88, 7.59, 36.05], [1.25, 7.69, 36.16], [6.49, 8.32, 35.74], [2.92, 6.68, 35.72], [5.19, 0.97, 35.03], [1.66, 9.3, 34.9], [6.88, 9.99, 34.48], [3.29, 0.02, 34.82], [4.27, 8.5, 34.31], [0.06, 6.27, 32.93], [3.33, 0.56, 33.11], [6.7, 9.01, 32.76], [0.22, 7.64, 31.81], [3.63, 7.49, 32.8], [2.02, 7.92, 31.82], [4.97, 7.52, 31.48]], "largest_force_eV_per_A": 0.03}, "notes_on_the_results": {"warnings": ["In r²SCAN's narrower gaps the two crystals' bands overlap, so charge that passes between them may make the offsets too small.", "The joined cell has rearranged, moving an atom of O in MgWO₄ by 1.5 Å, and another search could end elsewhere."]}, "run_times": ["structure search with the learned potential PET-MAD and D3 (214 atoms): 868 s on 16 vCPUs (AMD EPYC).", "r²SCAN+rVV10 potentials and edges of a bulk crystal in our DFT code, 2 runs (12 to 20 atoms): 5 to 8 s each on 16 vCPUs (AMD EPYC).", "HSE06 band edges of a bulk crystal in our DFT code (20 atoms): 11 s on 60 vCPUs (AMD EPYC).", "HSE06 band edges of a bulk crystal in our DFT code (12 atoms): 13 s on 16 vCPUs (AMD EPYC).", "r²SCAN+rVV10 relaxation of a slab in our DFT code, 5 runs (70 to 214 atoms): 95 to 1,105 s each on 16 vCPUs (Intel Xeon).", "r²SCAN+rVV10 single point of a slab in our DFT code, 5 runs (70 to 214 atoms): 102 to 503 s each on 16 vCPUs (Intel Xeon)."]}